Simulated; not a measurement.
{"formula": "NaRaSb", "space_group": "P-62m", "property": "effective masses", "method": {"name": "r²SCAN+rVV10 without spin–orbit coupling or phonons, as the bare bands' conductivity masses, averaged over each edge's carriers at 300 K", "program": "The DFT code and BoltzTraP2 26.3.1", "known_error": "In our tests against HSE06 with spin–orbit coupling, r²SCAN's mean masses were 8% off for the electrons of 12 semiconductors and 13% off for the holes of nine, which were mostly too light."}, "notes": ["A carrier's mass is the harmonic mean over directions.", "The distance to the next band is the least at one k-point, among the states within 0.1 eV of the edge.", "Spin–orbit coupling on its heavy atoms can change the masses markedly.", "The remaining notes are on the crystal's structure and ground state.", "Nearly all the compounds of Ra from which the hull is built are copies of like elements' compounds, so a missing competing phase is likelier than usual.", "Without spin–orbit coupling, a narrow gap in r²SCAN+rVV10 of a compound of Sb, Te, Hg or Tl can be too wide as well as too narrow."], "structure": {"cell": {"a": 8.648, "c": 5.162}, "sites": [["Na", "3f", 0.24, 0, 0], ["Ra", "3g", 0.582, 0, 0.5], ["Sb", "1b", 0, 0, 0.5], ["Sb", "2c", "1/3", "2/3", 0]], "relaxed_in": "r²SCAN+rVV10", "starting_structure": "a guess, made by putting other elements into another crystal's structure, with its cell estimated from like compounds, by learned potentials and a fit to DFT's volumes"}, "values": {"electron_mass_mₑ": 0.27, "electron_masses_by_direction_mₑ": {"in the ab plane": 0.34, "along c": 0.19}, "electron_density_of_states_mass_mₑ": 0.28, "effective_density_of_conduction_states_at_300_K_per_cm3": 3.7e+18, "conduction_bottom_at": "Γ", "distance_to_the_next_conduction_band_eV": 0.02, "hole_mass_mₑ": 0.33, "hole_masses_by_direction_mₑ": {"in the ab plane": 0.94, "along c": 0.14}, "hole_density_of_states_mass_mₑ": 0.45, "effective_density_of_valence_states_at_300_K_per_cm3": 7.7e+18, "valence_top_at": "Γ", "distance_to_the_next_valence_band_eV": 0.2}, "ground_state": {"method": "r²SCAN+rVV10", "program": "dft", "energy_above_hull_meV_per_atom": 0, "magnetic_order": "none"}, "run_times": {"this_property": ["r²SCAN+rVV10 single point with band energies (9 atoms, 45 k-points, bands at 25 k-points): 78 s on 4 vCPUs (Intel Xeon).", "r²SCAN+rVV10 single point with band energies, 5 runs (9 atoms, 45 k-points): from 23 s (bands at 57 k-points) to 2.1 min (bands at 320 k-points) on 16 vCPUs (Intel Xeon), summing to 5.4 min.", "BoltzTraP2, band interpolation and Boltzmann transport (9 atoms, 6 bands, 194 irreducible k-points): 13 s on 4 vCPUs (AMD EPYC).", "Together these used 93 vCPU-minutes."]}}